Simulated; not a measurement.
{"formula": "MgMnSn", "space_group": "Pnma", "property": "magnetic ground state among collinear orders", "method": {"name": "r²SCAN", "program": "dft", "known_error": "On metals of V to Ni other than oxides and halides in our tests, it told rightly whether a magnet has a net moment or is an antiferromagnet in 82 of 96, made strong magnets' net moments 14% too large on average, and gave moments to 13 of 22 that have no magnetic order. Its competing phases and elements may have used any of our builds. Put on one zero, their energies agreed within 0.13 meV per atom in nine of ten, but about one magnetic run in fifty ended in another state."}, "notes": ["The moments are spins alone, and a site's is that within a sphere whose radius is about 0.4 of its atom's shortest bond.", "The values with spin–orbit coupling rest on a further run, with no atom moved and the spins started along c. All the others leave it out.", "Plain r²SCAN's moments in the antiferromagnetic metals that we tested were about right where the measured ones are large, but 1 to 2 μB too high where those are about 2 μB or less. Plain r²SCAN also gives moments, small or large, to many metals that have no magnetic order.", "r²SCAN's large moments on Mn made several metals' volumes over 5% too large in our tests."], "caution": "Some of these results are doubtful; see the notes after them.", "values": {"magnetic_order": "antiferromagnetic", "kind_of_order_is_decided_in_this_method": true, "net_moment_μB_per_formula_unit": 0.0, "site_moments_μB": {"Mn": [4.0, -4.0]}, "with_spin_orbit": {"sizes_of_spin_moments_μB": {"Mn": 4.0}}, "without_it_on_the_same_k_points": {"sizes_of_spin_moments_μB": {"Mn": 4.0}}, "list_of_orders": [{"order": "the ground state's order (spins opposed in half of the Mn–Mn pairs at 2.94 Å, all at 4.27 Å, all at 4.81 Å, none at 6.26 Å and half at 6.30 Å)", "energy_meV_per_magnetic_atom": -50}, {"order": "spins opposed in half of the Mn–Mn pairs at 2.94 Å, all at 4.27 Å, all at 4.81 Å, all at 6.26 Å and half at 6.30 Å", "energy_meV_per_magnetic_atom": -28}, {"order": "spins opposed in all of the Mn–Mn pairs at 2.94 Å, none at 4.27 Å, none at 4.81 Å, none at 6.26 Å and all at 6.30 Å", "energy_meV_per_magnetic_atom": -26}, {"order": "spins opposed in half of the Mn–Mn pairs at 2.94 Å, none at 4.27 Å, half at 4.81 Å, half at 6.26 Å and half at 6.30 Å", "energy_meV_per_magnetic_atom": -24}, {"order": "parallel spins", "energy_meV_per_magnetic_atom": 0}]}, "structure": {"cell": {"a": 7.426, "b": 4.258, "c": 8.088}, "sites": [["Mg", "4c", -0.0369, 0.25, 0.1862], ["Mn", "4c", 0.3791, 0.25, 0.94], ["Sn", "4c", 0.2503, 0.25, 0.6216]], "relaxed_in": "r²SCAN", "starting_structure": "a guess, made by putting other elements into a known structure and scaling its cell"}, "ground_state": {"method": "r²SCAN", "program": "dft", "energy_above_hull_meV_per_atom": 49}, "notes_on_the_results": {"notes": ["By their coarse meshes of k-points, the list's energies can be several meV off.", "The crystal lies 49 meV per atom above another structure of this formula, one built by analogy with a form of MgMnGe, in space group P4/nmm.", "Spins are opposed in half of the Mn–Mn pairs at 2.95 Å and in all at 4.26 Å. The spins form (011) layers 1.4 to 2.3 Å apart, two up and two down.", "This is the lowest state found from 12 collinear starts. The list's distances and energies, per Mn, are from rougher runs with fewer k-points, on the structure relaxed from parallel spins. With the two compared states relaxed and with the full k-points, this state lies 71 meV per Mn below parallel spins. The list leaves out further states, from −14.9 up.", "In its magnetic order, a distortion strains the crystal by up to 1.0% and shifts atoms by up to 0.04 Å, which is averaged out in the structure that is given."]}}